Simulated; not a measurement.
{"material": "Fm-3m ZrO₂(110) on Pnnm RuP₂(010)", "family": "junctions of semiconductors and insulators", "design": {"substrate": "RuP2", "film": "ZrO2 Fm-3m", "fit": 1}, "method": "One abrupt interface between two stoichiometric slabs in vacuum, at 0 K, with the film strained to the substrate. Indices are on the axes of each space group's standard setting. Each crystal was relaxed beforehand in r²SCAN+rVV10 in VASP. The learned potential PET-MAD ranked its faces and endings, and with D3 chose the arrangement, and but for magnetic metals and some other magnets set the film's thinning and inner displacements and each slab's far face, which DFT holds as they are. r²SCAN+rVV10 in our DFT code (PAW, 480 eV, dipole correction) relaxed up to 6 Å on each side of the interface, and the same atoms of each slab alone, for up to three pairs of endings. The values are those of the pair with the highest work of separation less the cost of its two cuts, which is the potential's less what the bare slabs gain in DFT. Band edges are those of the unstrained bulk crystals in HSE06, plus any spin–orbit shift from r²SCAN in VASP, lined up by the atoms' potentials in each slab's middle, and followed to the interface along any field there.", "check_against_measurements": {"summary": "The valence offsets were compared with published measurements on 103 pairs, whatever face was measured, and the conduction offsets on 40, many of them derived from measured gaps. They were 0.91 and 0.93 eV off (root mean square). Half of the valence offsets were within 0.38 eV, but 19 missed by over 1 eV, and the worst by 3.9 eV. Sorted afterwards, those with a face that is said to be made neutral by a partly filled plane, or with a warning of a field, did no better than predicting no change, and those with a gap of over 6 eV were about 1.2 eV off. The work and the dipole are unchecked. About a fifth of the library was added after this comparison: most of its magnets, ordered alloys and semimetals, every crystal of over 24 atoms, and those with Pr, Nd or a noble gas.", "properties": {"valence offset": {"bar": "missed, with a mean error in a change of 0.92 eV, against a bar of 0.35 and 1.76 for predicting no change", "least_change_taken_as_resolved": "0.95 eV"}, "conduction offset": {"bar": "missed, with a mean error in a change of 0.70 eV, against a bar of 0.35 and 1.42 for predicting no change", "least_change_taken_as_resolved": "0.95 eV"}}}, "known_limit": "Our DFT code often warns that a k-mesh, which is shifted off Γ, lacks the crystal's symmetry. For 107 bulk crystals with that warning, the HSE06 gaps were within 0.1 eV of VASP's. Its effect on the slabs is untested.", "warnings": ["Nothing tests how far the two crystals would react in time, or whether this interface could be grown. Other faces, endings or oxygen contents can give very different values."], "substrate": {"formula": "RuP2", "space_group": "Pnnm", "lattice_lengths_A": [5.105, 5.891, 2.889], "face": "(010)", "cells_in_the_ending": 1, "outer_planes_before_relaxing": "P, Ru at 0.7 Å, P at 1.5 Å, P at 2.9 Å", "on_the_relaxed_bare_face": "each element's outermost atom lies at a depth of 0.0 Å for P and 0.9 Å for Ru", "hse06_gap_eV": 1.05, "r2scan_rvv10_gap_without_spin_orbit_coupling_eV": 0.61, "spin_orbit_coupling_included": true, "bare_ionisation_energy_eV": 6.23, "bare_electron_affinity_eV": 5.18}, "film": {"formula": "ZrO2", "space_group": "Fm-3m", "lattice_lengths_A": [5.081, 5.081, 5.081], "face": "(110)", "cells_in_the_ending": 1, "outer_planes_before_relaxing": "ZrO₂, ZrO₂ at 1.8 Å", "on_the_relaxed_bare_face": "each element's outermost atom lies at a depth of 0.0 Å for O and 0.3 Å for Zr", "note": "The lattice lengths are the unstrained crystal's, and the bare levels the strained film's.", "hse06_gap_eV": 5.0, "r2scan_rvv10_gap_without_spin_orbit_coupling_eV": 3.89, "spin_orbit_coupling_included": true, "bare_ionisation_energy_eV": 6.58, "bare_electron_affinity_eV": 1.59}, "fit": "4 cells of ZrO₂(110) on 5 of RuP₂(010), with [001] along [100], in 73.7 Å² and 252 atoms; the film is strained by +0.5% and +0.5% in the plane and −0.2% along its normal", "values": {"valence_offset_eV": -2.73, "conduction_offset_eV": 1.22, "work_of_separation_J_per_m2": 1.18, "shortest_distance_across_A": 1.6, "interface_dipole_eV": -2.38, "alignment": "straddling (type I), with the lower conduction edge in RuP₂ and the higher valence edge in RuP₂"}, "standard_errors": {}, "definitions": {"valence_offset_eV": "The film's valence edge less the substrate's.", "conduction_offset_eV": "The film's conduction edge less the substrate's.", "work_of_separation_J_per_m2": "The energy to part the interface into two relaxed slabs, with the film still strained.", "shortest_distance_across_A": "The shortest distance between an atom of the substrate and one of the film.", "interface_dipole_eV": "How far joining raises the film's levels against the substrate's, from where a common vacuum level puts them."}, "search": ["the learned potential PET-MAD, with D3's dispersion, relaxed 32 placings, and has a work of separation of 1.80 J/m² for this one", "RuP₂ ends, before relaxing and in one cell of its face, in P, Ru at 0.7 Å, P at 1.5 Å, P at 2.9 Å", "ZrO₂ ends, before relaxing and in one cell of its face, in ZrO₂, ZrO₂ at 1.8 Å"], "other_endings": [], "bonding": "shortest distance across 1.60 Å (O–P, the film's atom first); contacts within 1.17 times their covalent radii and 0.7 Å of both atoms' shortest: O–P 4.1 per nm² at 1.60–1.63 Å, O–Ru 1.4 per nm² at 2.26 Å, Zr–P 4.1 per nm² at 2.72–3.06 Å, Zr–Ru 5.4 per nm² at 2.87–3.17 Å", "structure": {"cell_A": [[0.0, 5.105, 0.0], [-14.445, 0.0, 0.0], [0.0, 0.0, 56.0]], "symbols": "P Ru P P Ru P P Ru P P Ru P P Ru P P Ru P P Ru P P Ru P P Ru P P Ru P P Ru P P Ru P P Ru P P Ru P P Ru P P Ru P P Ru P P Ru P P Ru P P Ru P P Ru P P Ru P P Ru P P Ru P P Ru P P Ru P P Ru P P Ru P P Ru P P Ru P P Ru P P Ru P P Ru P P Ru P P Ru P P Ru P P Ru P P Ru P P Ru P P Ru P Zr O O Zr O O Zr O O Zr O O Zr O O Zr O O Zr O O Zr O O Zr O O Zr O O Zr O O Zr O O Zr O O Zr O O Zr O O Zr O O Zr O O Zr O O Zr O O Zr O O Zr O O Zr O O Zr O O Zr O O Zr O O Zr O O Zr O O Zr O O Zr O O Zr O O Zr O O Zr O O Zr O O Zr O O Zr O O Zr O O Zr O O Zr O O Zr O O Zr O O Zr O O Zr O O Zr O O Zr O O", "substrate_atoms": 120, "positions_from_the_learned_potential_A": [[-11.56, 4.3, 7.15], [-10.11, 2.59, 7.95], [-11.56, 0.86, 8.6], [-10.11, 3.39, 10.04], [-11.55, 0.0, 10.81], [-10.11, 1.72, 11.53], [-11.56, 4.28, 12.99], [-10.11, 2.55, 13.74], [-11.56, 0.83, 14.48], [-10.11, 3.38, 15.94], [-11.56, 0.0, 16.68], [-10.11, 1.72, 17.43], [-11.56, 4.28, 18.88], [-10.11, 2.55, 19.63], [-11.56, 0.83, 20.37], [-10.11, 3.38, 21.83], [-11.56, 0.0, 22.57], [-10.11, 1.72, 23.32], [-11.56, 4.28, 24.79], [-10.12, 2.56, 25.52], [-11.56, 0.83, 26.28], [-10.12, 3.44, 27.69], [-11.56, 0.14, 28.48], [-10.05, 1.82, 29.12], [-8.67, 4.3, 7.15], [-7.22, 2.59, 7.95], [-8.67, 0.86, 8.6], [-7.22, 3.39, 10.04], [-8.67, 0.0, 10.81], [-7.22, 1.72, 11.53], [-8.67, 4.28, 12.99], [-7.22, 2.55, 13.74], [-8.67, 0.83, 14.48], [-7.22, 3.38, 15.94], [-8.67, 0.0, 16.68], [-7.22, 1.72, 17.43], [-8.67, 4.28, 18.88], [-7.22, 2.55, 19.63], [-8.67, 0.83, 20.37], [-7.22, 3.38, 21.83], [-8.67, 0.0, 22.57], [-7.22, 1.72, 23.32], [-8.68, 4.27, 24.78], [-7.23, 2.55, 25.52], [-8.7, 0.82, 26.26], [-7.21, 3.44, 27.69], [-8.65, 0.07, 28.43], [-7.21, 1.71, 29.02], [-5.78, 4.3, 7.15], [-4.34, 2.59, 7.95], [-5.78, 0.86, 8.6], [-4.33, 3.39, 10.04], [-5.78, 0.0, 10.81], [-4.33, 1.72, 11.53], [-5.78, 4.28, 12.99], [-4.33, 2.55, 13.74], [-5.78, 0.83, 14.48], [-4.33, 3.38, 15.94], [-5.78, 0.0, 16.68], [-4.33, 1.72, 17.43], [-5.78, 4.28, 18.88], [-4.33, 2.55, 19.63], [-5.78, 0.83, 20.37], [-4.33, 3.38, 21.83], [-5.78, 0.0, 22.57], [-4.33, 1.72, 23.32], [-5.78, 4.26, 24.76], [-4.34, 2.55, 25.51], [-5.78, 0.83, 26.22], [-4.34, 3.42, 27.71], [-5.78, 0.04, 28.39], [-4.34, 1.7, 29.08], [-2.89, 4.3, 7.15], [-1.45, 2.59, 7.95], [-2.89, 0.86, 8.6], [-1.44, 3.39, 10.04], [-2.89, 0.0, 10.81], [-1.44, 1.72, 11.53], [-2.89, 4.28, 12.99], [-1.44, 2.55, 13.74], [-2.89, 0.83, 14.48], [-1.44, 3.38, 15.94], [-2.89, 0.0, 16.68], [-1.44, 1.72, 17.43], [-2.89, 4.28, 18.88], [-1.44, 2.55, 19.63], [-2.89, 0.83, 20.37], [-1.44, 3.38, 21.83], [-2.89, 0.0, 22.57], [-1.44, 1.72, 23.32], [-2.89, 4.26, 24.76], [-1.44, 2.55, 25.52], [-2.89, 0.83, 26.22], [-1.47, 3.44, 27.69], [-2.89, 0.04, 28.39], [-1.47, 1.71, 29.02], [-0.0, 4.3, 7.15], [-13.0, 2.59, 7.95], [-14.44, 0.86, 8.6], [-13.0, 3.39, 10.04], [-14.44, 0.0, 10.81], [-13.0, 1.72, 11.53], [0.0, 4.28, 12.99], [-13.0, 2.55, 13.74], [0.0, 0.83, 14.48], [-13.0, 3.38, 15.94], [0.0, 0.0, 16.68], [-13.0, 1.72, 17.43], [0.0, 4.28, 18.88], [-13.0, 2.55, 19.63], [0.0, 0.83, 20.37], [-13.0, 3.38, 21.83], [0.0, 0.0, 22.57], [-13.0, 1.72, 23.32], [-14.44, 4.27, 24.78], [-13.0, 2.56, 25.52], [-14.42, 0.82, 26.26], [-13.0, 3.44, 27.69], [-0.03, 0.07, 28.43], [-13.07, 1.83, 29.12], [-2.52, 3.77, 48.59], [-4.33, 5.0, 48.85], [-4.33, 2.55, 48.85], [-4.33, 1.21, 47.21], [-2.52, 2.47, 47.03], [-2.52, 5.05, 47.03], [-2.53, 3.77, 45.16], [-4.33, 5.04, 45.24], [-4.33, 2.5, 45.24], [-4.33, 1.21, 43.46], [-2.53, 2.49, 43.46], [-2.53, 5.04, 43.46], [-2.53, 3.77, 41.67], [-4.33, 5.04, 41.67], [-4.33, 2.49, 41.67], [-4.33, 1.21, 39.87], [-2.53, 2.49, 39.87], [-2.53, 5.04, 39.87], [-2.53, 3.77, 38.08], [-4.33, 5.04, 38.08], [-4.33, 2.49, 38.08], [-4.33, 1.21, 36.29], [-2.53, 2.49, 36.29], [-2.53, 5.04, 36.29], [-2.53, 3.74, 34.56], [-4.32, 4.99, 34.44], [-4.33, 2.45, 34.55], [-4.33, 1.25, 32.75], [-2.63, 2.7, 32.68], [-2.45, 0.17, 32.73], [-2.51, 4.0, 31.03], [-4.33, 4.85, 31.31], [-4.34, 2.37, 30.56], [-6.14, 3.77, 48.59], [-7.94, 5.0, 48.85], [-7.94, 2.55, 48.85], [-7.94, 1.21, 47.21], [-6.14, 2.47, 47.03], [-6.14, 5.05, 47.03], [-6.14, 3.77, 45.16], [-7.94, 5.04, 45.24], [-7.94, 2.5, 45.24], [-7.94, 1.21, 43.46], [-6.14, 2.49, 43.46], [-6.14, 5.04, 43.46], [-6.14, 3.77, 41.67], [-7.94, 5.04, 41.67], [-7.94, 2.49, 41.67], [-7.94, 1.21, 39.87], [-6.14, 2.49, 39.87], [-6.14, 5.04, 39.87], [-6.14, 3.77, 38.08], [-7.94, 5.04, 38.08], [-7.94, 2.49, 38.08], [-7.94, 1.21, 36.29], [-6.14, 2.49, 36.29], [-6.14, 5.04, 36.29], [-6.12, 3.74, 34.56], [-7.97, 4.94, 34.47], [-7.89, 2.38, 34.52], [-7.96, 1.18, 32.74], [-6.04, 2.67, 32.68], [-6.2, 0.14, 32.75], [-6.15, 3.98, 31.03], [-8.05, 4.82, 30.96], [-7.3, 2.24, 30.53], [-9.75, 3.77, 48.59], [-11.55, 5.0, 48.85], [-11.55, 2.55, 48.85], [-11.55, 1.21, 47.21], [-9.75, 2.47, 47.03], [-9.75, 5.05, 47.03], [-9.75, 3.77, 45.16], [-11.55, 5.04, 45.24], [-11.55, 2.5, 45.24], [-11.55, 1.21, 43.46], [-9.75, 2.49, 43.46], [-9.75, 5.04, 43.46], [-9.75, 3.77, 41.67], [-11.55, 5.04, 41.67], [-11.55, 2.49, 41.67], [-11.55, 1.21, 39.87], [-9.75, 2.49, 39.87], [-9.75, 5.04, 39.87], [-9.75, 3.77, 38.08], [-11.55, 5.04, 38.08], [-11.55, 2.49, 38.08], [-11.55, 1.21, 36.29], [-9.75, 2.49, 36.29], [-9.75, 5.04, 36.29], [-9.73, 3.77, 34.55], [-11.55, 4.91, 34.56], [-11.56, 2.41, 34.38], [-11.51, 1.19, 32.72], [-9.35, 2.7, 32.57], [-9.8, 0.09, 32.75], [-9.89, 3.85, 30.94], [-11.53, 0.01, 30.79], [-11.58, 2.76, 31.51], [-13.36, 3.77, 48.59], [-0.72, 5.0, 48.85], [-0.72, 2.55, 48.85], [-0.72, 1.21, 47.21], [-13.36, 2.47, 47.03], [-13.36, 5.05, 47.03], [-13.36, 3.77, 45.16], [-0.72, 5.04, 45.24], [-0.72, 2.5, 45.24], [-0.72, 1.21, 43.46], [-13.36, 2.49, 43.46], [-13.36, 5.04, 43.46], [-13.36, 3.77, 41.67], [-0.72, 5.04, 41.67], [-0.72, 2.49, 41.67], [-0.72, 1.21, 39.87], [-13.36, 2.49, 39.87], [-13.36, 5.04, 39.87], [-13.36, 3.77, 38.08], [-0.72, 5.04, 38.08], [-0.72, 2.49, 38.08], [-0.72, 1.21, 36.29], [-13.36, 2.49, 36.29], [-13.36, 5.04, 36.29], [-13.38, 3.77, 34.54], [-0.69, 4.94, 34.45], [-0.78, 2.37, 34.52], [-0.69, 1.21, 32.72], [-13.83, 2.8, 32.58], [-13.28, 0.18, 32.73], [-13.22, 3.89, 30.95], [-0.61, 4.85, 30.93], [-1.39, 2.24, 30.52]], "relaxed_positions_A": [[-11.56, 4.3, 7.15], [-10.11, 2.59, 7.95], [-11.56, 0.86, 8.6], [-10.11, 3.39, 10.04], [-11.55, 0.0, 10.81], [-10.11, 1.72, 11.53], [-11.56, 4.28, 12.99], [-10.11, 2.55, 13.74], [-11.56, 0.83, 14.48], [-10.11, 3.38, 15.94], [-11.56, 0.0, 16.68], [-10.11, 1.72, 17.43], [-11.56, 4.28, 18.88], [-10.11, 2.55, 19.63], [-11.56, 0.83, 20.37], [-10.11, 3.38, 21.83], [-11.56, 0.0, 22.57], [-10.11, 1.72, 23.32], [-11.56, 4.27, 24.79], [-10.11, 2.56, 25.5], [-11.52, 0.82, 26.32], [-10.08, 3.46, 27.66], [-11.32, 0.12, 28.52], [-9.94, 1.85, 29.11], [-8.67, 4.3, 7.15], [-7.22, 2.59, 7.95], [-8.67, 0.86, 8.6], [-7.22, 3.39, 10.04], [-8.67, 0.0, 10.81], [-7.22, 1.72, 11.53], [-8.67, 4.28, 12.99], [-7.22, 2.55, 13.74], [-8.67, 0.83, 14.48], [-7.22, 3.38, 15.94], [-8.67, 0.0, 16.68], [-7.22, 1.72, 17.43], [-8.67, 4.28, 18.88], [-7.22, 2.55, 19.63], [-8.67, 0.83, 20.37], [-7.22, 3.38, 21.83], [-8.67, 0.0, 22.57], [-7.22, 1.72, 23.32], [-8.66, 4.25, 24.76], [-7.22, 2.54, 25.51], [-8.66, 0.82, 26.23], [-7.18, 3.41, 27.68], [-8.56, 0.05, 28.37], [-7.18, 1.7, 29.05], [-5.78, 4.3, 7.15], [-4.34, 2.59, 7.95], [-5.78, 0.86, 8.6], [-4.33, 3.39, 10.04], [-5.78, 0.0, 10.81], [-4.33, 1.72, 11.53], [-5.78, 4.28, 12.99], [-4.33, 2.55, 13.74], [-5.78, 0.83, 14.48], [-4.33, 3.38, 15.94], [-5.78, 0.0, 16.68], [-4.33, 1.72, 17.43], [-5.78, 4.28, 18.88], [-4.33, 2.55, 19.63], [-5.78, 0.83, 20.37], [-4.33, 3.38, 21.83], [-5.78, 0.0, 22.57], [-4.33, 1.72, 23.32], [-5.78, 4.26, 24.75], [-4.34, 2.55, 25.49], [-5.77, 0.82, 26.23], [-4.35, 3.4, 27.71], [-5.8, 0.02, 28.43], [-4.35, 1.68, 29.12], [-2.89, 4.3, 7.15], [-1.45, 2.59, 7.95], [-2.89, 0.86, 8.6], [-1.44, 3.39, 10.04], [-2.89, 0.0, 10.81], [-1.44, 1.72, 11.53], [-2.89, 4.28, 12.99], [-1.44, 2.55, 13.74], [-2.89, 0.83, 14.48], [-1.44, 3.38, 15.94], [-2.89, 0.0, 16.68], [-1.44, 1.72, 17.43], [-2.89, 4.28, 18.88], [-1.44, 2.55, 19.63], [-2.89, 0.83, 20.37], [-1.44, 3.38, 21.83], [-2.89, 0.0, 22.57], [-1.44, 1.72, 23.32], [-2.88, 4.26, 24.76], [-1.45, 2.52, 25.52], [-2.92, 0.82, 26.23], [-1.53, 3.39, 27.7], [-2.96, 0.01, 28.43], [-1.54, 1.69, 29.07], [-0.0, 4.3, 7.15], [-13.0, 2.59, 7.95], [-14.44, 0.86, 8.6], [-13.0, 3.39, 10.04], [-14.44, 0.0, 10.81], [-13.0, 1.72, 11.53], [0.0, 4.28, 12.99], [-13.0, 2.55, 13.74], [0.0, 0.83, 14.48], [-13.0, 3.38, 15.94], [0.0, 0.0, 16.68], [-13.0, 1.72, 17.43], [0.0, 4.28, 18.88], [-13.0, 2.55, 19.63], [0.0, 0.83, 20.37], [-13.0, 3.38, 21.83], [0.0, 0.0, 22.57], [-13.0, 1.72, 23.32], [-14.45, 4.25, 24.79], [-12.98, 2.55, 25.54], [-14.46, 0.79, 26.3], [-13.0, 3.49, 27.8], [-0.25, 0.01, 28.45], [-13.07, 1.72, 29.1], [-2.49, 3.76, 48.62], [-4.3, 4.99, 48.88], [-4.3, 2.54, 48.88], [-4.29, 1.21, 47.24], [-2.49, 2.47, 47.06], [-2.49, 5.04, 47.05], [-2.49, 3.76, 45.19], [-4.29, 5.03, 45.27], [-4.3, 2.5, 45.27], [-4.3, 1.21, 43.49], [-2.49, 2.48, 43.49], [-2.49, 5.04, 43.49], [-2.49, 3.76, 41.7], [-4.3, 5.03, 41.7], [-4.3, 2.49, 41.7], [-4.3, 1.21, 39.9], [-2.49, 2.48, 39.9], [-2.49, 5.04, 39.9], [-2.49, 3.76, 38.11], [-4.3, 5.03, 38.11], [-4.3, 2.49, 38.11], [-4.3, 1.21, 36.32], [-2.49, 2.48, 36.32], [-2.49, 5.04, 36.32], [-2.5, 3.74, 34.54], [-4.28, 4.97, 34.5], [-4.31, 2.42, 34.6], [-4.29, 1.28, 32.76], [-2.63, 2.72, 32.72], [-2.42, 0.2, 32.8], [-2.48, 4.03, 31.04], [-4.3, 4.87, 31.37], [-4.34, 2.39, 30.59], [-6.1, 3.76, 48.62], [-7.91, 4.99, 48.88], [-7.91, 2.54, 48.88], [-7.9, 1.21, 47.24], [-6.1, 2.47, 47.06], [-6.1, 5.04, 47.05], [-6.1, 3.76, 45.19], [-7.91, 5.03, 45.27], [-7.91, 2.5, 45.27], [-7.91, 1.21, 43.49], [-6.1, 2.48, 43.49], [-6.1, 5.04, 43.49], [-6.1, 3.76, 41.7], [-7.91, 5.03, 41.7], [-7.91, 2.49, 41.7], [-7.91, 1.21, 39.9], [-6.1, 2.48, 39.9], [-6.1, 5.04, 39.9], [-6.1, 3.76, 38.11], [-7.91, 5.03, 38.11], [-7.91, 2.49, 38.11], [-7.91, 1.21, 36.32], [-6.1, 2.48, 36.32], [-6.1, 5.04, 36.32], [-6.08, 3.74, 34.55], [-7.94, 4.91, 34.51], [-7.86, 2.36, 34.58], [-7.92, 1.17, 32.77], [-6.03, 2.68, 32.72], [-6.14, 0.17, 32.85], [-6.12, 4.03, 31.07], [-8.01, 4.85, 31.14], [-7.29, 2.29, 30.54], [-9.71, 3.76, 48.62], [-11.52, 4.99, 48.88], [-11.52, 2.54, 48.88], [-11.52, 1.21, 47.24], [-9.71, 2.47, 47.06], [-9.71, 5.04, 47.05], [-9.71, 3.76, 45.19], [-11.52, 5.03, 45.27], [-11.52, 2.5, 45.27], [-11.52, 1.21, 43.49], [-9.71, 2.48, 43.49], [-9.71, 5.04, 43.49], [-9.71, 3.76, 41.7], [-11.52, 5.03, 41.7], [-11.52, 2.49, 41.7], [-11.52, 1.21, 39.9], [-9.71, 2.48, 39.9], [-9.71, 5.04, 39.9], [-9.71, 3.76, 38.11], [-11.52, 5.03, 38.11], [-11.52, 2.49, 38.11], [-11.52, 1.21, 36.32], [-9.71, 2.48, 36.32], [-9.71, 5.04, 36.32], [-9.7, 3.75, 34.54], [-11.53, 4.85, 34.62], [-11.52, 2.34, 34.42], [-11.52, 1.18, 32.7], [-9.31, 2.71, 32.63], [-9.81, 0.11, 32.83], [-9.82, 3.84, 30.97], [-11.46, -0.03, 30.77], [-11.5, 2.76, 31.49], [-13.32, 3.76, 48.62], [-0.68, 4.99, 48.88], [-0.68, 2.54, 48.88], [-0.68, 1.21, 47.24], [-13.32, 2.47, 47.06], [-13.32, 5.04, 47.05], [-13.32, 3.76, 45.19], [-0.68, 5.03, 45.27], [-0.68, 2.5, 45.27], [-0.68, 1.21, 43.49], [-13.32, 2.48, 43.49], [-13.32, 5.04, 43.49], [-13.32, 3.76, 41.7], [-0.68, 5.03, 41.7], [-0.68, 2.49, 41.7], [-0.68, 1.21, 39.9], [-13.32, 2.48, 39.9], [-13.32, 5.04, 39.9], [-13.32, 3.76, 38.11], [-0.68, 5.03, 38.11], [-0.68, 2.49, 38.11], [-0.68, 1.21, 36.32], [-13.32, 2.48, 36.32], [-13.32, 5.04, 36.32], [-13.35, 3.74, 34.51], [-0.65, 4.89, 34.49], [-0.72, 2.32, 34.54], [-0.62, 1.16, 32.7], [-13.73, 2.73, 32.56], [-13.22, 0.11, 32.77], [-13.16, 3.82, 30.83], [-0.56, 4.81, 31.02], [-1.39, 2.24, 30.57]], "largest_force_eV_per_A": 0.104}, "run_times": ["structure search with the learned potential PET-MAD and D3 (252 atoms): 507 s on 16 vCPUs (Intel Xeon).", "r²SCAN+rVV10 potentials and edges of a bulk crystal in our DFT code, 2 runs (3 to 6 atoms): 3 to 6 s each on 16 vCPUs (AMD EPYC).", "HSE06 band edges of a bulk crystal in our DFT code, 2 runs (3 to 6 atoms): 5 to 7 s each on 16 vCPUs (AMD EPYC, Intel Xeon).", "r²SCAN+rVV10 relaxation of a slab in our DFT code, 4 runs (120 to 252 atoms): 194 to 3,795 s each on 16 vCPUs (Intel Xeon).", "r²SCAN+rVV10 single point of a slab in our DFT code, 3 runs (120 to 252 atoms): 92 to 375 s each on 16 vCPUs (Intel Xeon)."]}